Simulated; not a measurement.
{"reaction": "RhCl(CO)2 + Ga(CH3)3 → Rh(CH3)(CO)2 + Ga(CH3)2Cl", "what": "Exchange of ligands in the gas: Cl on Rh changes places with CH3 on the Ga of Ga(CH3)3.", "about": "One reaction of two uncharged molecules in the gas. The first is a precursor for atomic layer or chemical vapour deposition, a fragment of one or the product of its earlier exchanges, and the other a co-reactant, etchant, by-product or radical that it may meet. Such reactions run where doses overlap, and are only analogues of those on a surface. The reaction was listed by rule, so the same pair may react faster in another way, and its molecules may never have been made. Each is taken as a monomer, though some, such as BH3 and many of Al's, dimerise. Formulas show which atoms are joined, and no multiple bonds.", "method": {"program": "PySCF 2.15.1, in Gaussian basis sets with density fitting. Elements beyond Kr have scalar-relativistic core potentials, and lighter ones no relativity.", "search": "The learned potential OrbMol-v2 searched each molecule's shapes, conformers and spins. It sought the path from random guesses with the bonds half made, and by drawing the free molecules together, and followed each saddle down on both sides. Isomers of one complex are taken to interconvert freely.", "structures": "The lowest few forms of each molecule and the lowest path's saddles were relaxed in ωB97X-D3(BJ), in def2-TZVP with def2-SVP on C and H. So were that path's intermediates, and the reactants' complex and the deepest one where the potential binds them by over 34 kJ/mol, in one whole spin. That functional also gave the harmonic vibrations (by finite differences), the dipoles, the Mayer bond orders and the Hirshfeld charges, whose free atoms are spherical, spin-restricted Hartree–Fock ones.", "energies": "Single points on those structures in def2-TZVPD, with no counterpoise correction. ωB97M-V is the main method, and each molecule has the spin that is lowest in it. Open shells are unrestricted, and so is a singlet saddle, pair's complex or molecule with a partly filled d shell, where ωB97X-D3(BJ) finds that lower. Those states were tested for stability only in that functional, from which the others start. The d⁰ molecules of Cr, Ru and Os were tested too, unless a doubt says otherwise, but are taken as open shells only where all four functionals prefer that by 8 kJ/mol or more, since exact exchange favours it. Other singlet molecules are restricted and untested. r²SCAN has no exact exchange, and usually puts barriers too low. Spin–orbit coupling is left out, but for the levels of free O, OH and halogen atoms, which are from separate first-order PBE0 runs in our DFT code.", "CCSD(T)": "On restricted Hartree–Fock orbitals with a frozen core, in def2-TZVPP, plus MP2's change on going to def2-QZVPP. It isn't extrapolated to a complete basis. Transition metals' outer s and p shells, and the d shells of Ga to Br and In to I, are correlated in these valence bases with no counterpoise correction, which overbinds their saddles and complexes (by up to 26 kJ/mol, or 39%, in a few tests in MP2).", "thermal_terms": "Ideal gases at 1 bar, of rigid rotors with unscaled harmonic vibrations, each in one conformer. The entropy of modes under about 100 cm⁻¹ is damped by Grimme's formula. All the methods share these terms.", "rates": "Transition-state theory from the free reactants over each saddle, with Eckart's tunnelling. That is in series with their meeting, as hard spheres 5 Å across, and with the products' parting, by detailed balance with such a meeting (or for a single product, with its falling apart at kT/h). They're forward rates, in the limit of high pressure, with any complex in a steady state. An error of 10 kJ/mol changes one eightfold at 300 °C. The shared entropies' error can be tenfold too, and isn't in the spread."}, "known_errors": ["Against measurements on small molecules, ωB97M-V missed three of our five marks. Its reaction enthalpies are off by 7 kJ/mol on average (8%) in 27 cases with no transition metal, which passed, and by 20 (24%) in 14 with one, which missed. Its 16 rates of abstraction are off threefold on average, which passed. Its 12 other rates are off twentyfold, and their changes between like cases by 106%, which missed. The worst are its only two of transition metals: Ti(NMe2)4 with NH3 is ten million times too slow, for no known reason, and Fe(CO)4 with H2, which changes spin, 20,000 times too fast. Its 20 activation energies are off by 7 kJ/mol (42%), which missed. In that order CCSD(T), which lacks that Ti case, is off by 6%, 16%, elevenfold, eightfold and 21%. Four more cases have no calculated rate. Nearly all the rates are of silanes and germanes, and none is of Mo, W, Ru, Rh or Ir, nor of an exchange between centres, a silylation, an addition to an oxo or a transfer of O.", "In 47 random cases with a rate, most of them small, a separate search from other random starts gave one over ten times higher in 1 (2%), by 300,000 times, and over ten times lower in 2.", "DFT refines only the potential's lowest saddle for a stage, unless that fails. "], "molecules": {"RhCl(CO)2": {"spin": "singlet", "reacting_bonds": ["Rh–Cl 2.24 Å, order 0.84"], "charges_e": ["Rh +0.27"], "dipole_D": 3.4, "symmetry_number": 1}, "Ga(CH3)3": {"spin": "singlet", "reacting_bonds": ["Ga–C 1.97 Å, order 1.03"], "charges_e": ["Ga +0.52"], "dipole_D": 0.0, "symmetry_number": 6}, "Rh(CH3)(CO)2": {"spin": "singlet", "reacting_bonds": ["Rh–C 2.04 Å, order 0.86"], "charges_e": ["Rh +0.23"], "dipole_D": 1.85, "symmetry_number": 1}, "Ga(CH3)2Cl": {"spin": "singlet", "reacting_bonds": ["Ga–Cl 2.17 Å, order 1.04"], "charges_e": ["Ga +0.53"], "dipole_D": 2.94, "symmetry_number": 2}}, "reaction_enthalpy_at_298_K_kJ_mol": {"ωB97M-V": -11.6, "PW6B95-D3(BJ)": -12.1, "PBE0-D3(BJ)": -11.5, "r²SCAN-D4": -11.7, "CCSD(T)": -8.3, "range": "3.8 kJ/mol, 34% of their mean size", "signs": "agree"}, "of_which_zero_point_kJ_mol": 0.0, "reaction_entropy_at_298_K_J_mol_K": 7.3, "ωB97M-V_reaction_free_energy_at_1_bar_kJ_mol": {"100 °C": -14.4, "200 °C": -15.3, "300 °C": -16.2, "400 °C": -17.1}, "paths": [{"whole_spin": "singlet", "tries": 64, "path": "The lowest found. A lower one may exist.", "stages": [{"no_barrier": "On the potential the free reactants can fall together into an intermediate with both the old and the new bonds with no barrier. ωB97X-D3(BJ) single points at 20 places on that approach, from +4 to -166 kJ/mol over those molecules in their lowest spins, show none over 4 kJ/mol, though one between two of them wouldn't show, and that functional and basis tend to bind more than ωB97M-V does."}, {"no_barrier": "On the potential the free products can fall together into an intermediate with both the old and the new bonds with no barrier. ωB97X-D3(BJ) single points at 27 places on that approach, from +3 to -154 kJ/mol over those molecules in their lowest spins, show none over 4 kJ/mol, though one between two of them wouldn't show, and that functional and basis tend to bind more than ωB97M-V does."}], "lowest_complexes_found": [{"what": "the products' complex", "enthalpy_over_the_free_reactants_at_298_K_kJ_mol": {"ωB97M-V": -144.2, "PW6B95-D3(BJ)": -144.9, "PBE0-D3(BJ)": -143.6, "r²SCAN-D4": -154.3, "range": "10.7 kJ/mol, 7% of their mean size", "signs": "agree"}, "entropy_at_298_K_J_mol_K": -182.7, "parting": ["Rh–Cl 2.42 Å, order 0.56", "Ga–C 3.20 Å, order 0.03"], "forming": ["Rh–C 2.07 Å, order 0.92", "Ga–Cl 2.36 Å, order 0.53"], "other_bonds_between_the_two": ["Rh–Ga 2.50 Å, order 0.42"], "charge_on_the_first_reactants_atoms_e": 0.05}, {"what": "an intermediate with both the old and the new bonds", "enthalpy_over_the_free_reactants_at_298_K_kJ_mol": {"ωB97M-V": -135.8, "PW6B95-D3(BJ)": -134.5, "PBE0-D3(BJ)": -132.9, "r²SCAN-D4": -137.0, "range": "4.1 kJ/mol, 3% of their mean size", "signs": "agree"}, "entropy_at_298_K_J_mol_K": -182.7, "parting": ["Rh–Cl 2.40 Å, order 0.56", "Ga–C 2.32 Å, order 0.36"], "forming": ["Rh–C 2.18 Å, order 0.65", "Ga–Cl 2.37 Å, order 0.50"], "other_bonds_between_the_two": ["Rh–Ga 2.61 Å, order 0.23"], "charge_on_the_first_reactants_atoms_e": 0.02}, {"what": "the reactants' complex", "enthalpy_over_the_free_reactants_at_298_K_kJ_mol": {"ωB97M-V": -116.9, "PW6B95-D3(BJ)": -115.3, "PBE0-D3(BJ)": -116.5, "r²SCAN-D4": -127.2, "range": "11.9 kJ/mol, 10% of their mean size", "signs": "agree"}, "entropy_at_298_K_J_mol_K": -183.9, "parting": ["Rh–Cl 2.31 Å, order 0.82", "Ga–C 2.28 Å, order 0.39"], "forming": ["Rh–C 2.16 Å, order 0.68", "Ga–Cl 3.42 Å, order 0.00"], "other_bonds_between_the_two": ["Rh–Ga 2.44 Å, order 0.51"], "charge_on_the_first_reactants_atoms_e": -0.05}]}], "rates": {"no_saddle": "The methods enter only by the reaction's free energy, so their agreement says nothing of the rate's error.", "°C": [100, 200, 300, 400], "log10_rate_constant_cm3_per_molecule_and_s": {"ωB97M-V": [-9.6, -9.5, -9.5, -9.5], "PW6B95-D3(BJ)": [-9.6, -9.5, -9.5, -9.5], "PBE0-D3(BJ)": [-9.6, -9.5, -9.5, -9.5], "r²SCAN-D4": [-9.6, -9.5, -9.5, -9.5], "CCSD(T)": [-9.6, -9.6, -9.5, -9.5], "range": [0.0, 0.1, 0.0, 0.0]}, "ωB97M-V_log10_chance_per_collision": [0.0, 0.0, 0.0, 0.0], "ωB97M-V_limited_at_300_°C_by": "the reactants' meeting, so this is only a ceiling, and the need to line up can make the real rate far lower"}, "doubts": ["Some of these results are doubtful; see the notes after them."], "notes_on_the_results": {"doubts": ["At 100 °C and 1 bar a complex's free energy in ωB97M-V is 61 kJ/mol under both the free reactants' and the products'. So once collisions have cooled it the pair can be held there, and the products may come far more slowly than this rate, which counts only free reactants."]}, "run_times": ["search over shapes, conformers and spins, with the learned potential OrbMol-v2, 4 runs (6 to 13 atoms): 19 to 27 s each on 4 vCPUs (AMD EPYC, Intel Xeon).", "ωB97X-D3(BJ) relaxations and vibrations, and single points in four functionals, in PySCF (6 atoms): 1,873 s on 16 vCPUs (AMD EPYC).", "ωB97X-D3(BJ) relaxations and vibrations, and single points in four functionals, in PySCF, 2 runs (10 to 13 atoms): 248 to 341 s each on 4 vCPUs (Intel Xeon).", "ωB97X-D3(BJ) relaxations and vibrations, and single points in four functionals, in PySCF (9 atoms): 251 s on 8 vCPUs (AMD EPYC).", "search for a reaction's path, with the learned potential OrbMol-v2 (19 atoms): 389 s on 16 vCPUs (AMD EPYC).", "ωB97X-D3(BJ) single points along a path, in PySCF, 2 runs (19 atoms): 924 to 2,900 s each on 16 vCPUs (AMD EPYC).", "ωB97X-D3(BJ) relaxation of a complex, its vibrations, and single points in four functionals, in PySCF, 3 runs (19 atoms): 1,746 to 5,105 s each on 16 vCPUs (AMD EPYC, Intel Xeon).", "CCSD(T) in a triple-zeta basis, and MP2 in that and a quadruple-zeta one, in PySCF, 3 runs (6 to 13 atoms): 296 to 567 s each on 8 vCPUs (AMD EPYC, Intel Xeon).", "CCSD(T) in a triple-zeta basis, and MP2 in that and a quadruple-zeta one, in PySCF (9 atoms): 1,236 s on 16 vCPUs (AMD EPYC)."]}